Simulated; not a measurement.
{"material": "Fm-3m YN(100) on R-3m BaGeF₆(11-20)", "family": "junctions of semiconductors and insulators", "design": {"substrate": "BaGeF6", "film": "YN", "fit": 1}, "method": "One abrupt interface between two stoichiometric slabs in vacuum, at 0 K, with the film strained to the substrate. Indices are on the axes of each space group's standard setting. Each crystal was relaxed beforehand in r²SCAN+rVV10 in VASP. The learned potential PET-MAD ranked its faces and endings, and with D3 chose the arrangement, and but for magnetic metals and some other magnets set the film's thinning and inner displacements and each slab's far face, which DFT holds as they are. r²SCAN+rVV10 in our DFT code (PAW, 480 eV, dipole correction) relaxed up to 6 Å on each side of the interface, and the same atoms of each slab alone, for up to three pairs of endings. The values are those of the pair with the highest work of separation less the cost of its two cuts, which is the potential's less what the bare slabs gain in DFT. Band edges are those of the unstrained bulk crystals in HSE06, plus any spin–orbit shift from r²SCAN in VASP, lined up by the atoms' potentials in each slab's middle, and followed to the interface along any field there.", "check_against_measurements": {"summary": "The valence offsets were compared with published measurements on 103 pairs, whatever face was measured, and the conduction offsets on 40, many of them derived from measured gaps. They were 0.91 and 0.93 eV off (root mean square). Half of the valence offsets were within 0.38 eV, but 19 missed by over 1 eV, and the worst by 3.9 eV. Sorted afterwards, those with a face that is said to be made neutral by a partly filled plane, or with a warning of a field, did no better than predicting no change, and those with a gap of over 6 eV were about 1.2 eV off. The work and the dipole are unchecked. About a fifth of the library was added after this comparison: most of its magnets, ordered alloys and semimetals, every crystal of over 24 atoms, and those with Pr, Nd or a noble gas.", "properties": {"valence offset": {"bar": "missed, with a mean error in a change of 0.92 eV, against a bar of 0.35 and 1.76 for predicting no change", "least_change_taken_as_resolved": "0.95 eV"}, "conduction offset": {"bar": "missed, with a mean error in a change of 0.70 eV, against a bar of 0.35 and 1.42 for predicting no change", "least_change_taken_as_resolved": "0.95 eV"}}}, "known_limit": "Our DFT code often warns that a k-mesh, which is shifted off Γ, lacks the crystal's symmetry. For 107 bulk crystals with that warning, the HSE06 gaps were within 0.1 eV of VASP's. Its effect on the slabs is untested.", "warnings": ["Nothing tests how far the two crystals would react in time, or whether this interface could be grown. Other faces, endings or oxygen contents can give very different values."], "substrate": {"formula": "BaGeF6", "space_group": "R-3m", "lattice_lengths_A": [7.271, 7.271, 7.058], "face": "(11-20)", "cells_in_the_ending": 1, "outer_planes_before_relaxing": "F₂, BaGeF₂ at 1.3 Å, F₂ at 2.5 Å", "on_the_relaxed_bare_face": "each element's outermost atom lies at a depth of 0.0 Å for F, 1.2 Å for Ge and 1.4 Å for Ba", "hse06_gap_eV": 8.56, "r2scan_rvv10_gap_without_spin_orbit_coupling_eV": 7.0, "spin_orbit_coupling_included": true, "bare_ionisation_energy_eV": 10.69, "bare_electron_affinity_eV": 2.14}, "film": {"formula": "YN", "space_group": "Fm-3m", "lattice_lengths_A": [4.887, 4.887, 4.887], "face": "(100)", "cells_in_the_ending": 1, "outer_planes_before_relaxing": "YN, YN at 2.4 Å", "on_the_relaxed_bare_face": "each element's outermost atom lies at a depth of 0.0 Å for Y and 0.0 Å for N", "note": "The lattice lengths are the unstrained crystal's, and the bare levels the strained film's.", "hse06_gap_eV": 1.06, "r2scan_rvv10_gap_without_spin_orbit_coupling_eV": 0.55, "spin_orbit_coupling_included": true, "bare_ionisation_energy_eV": 3.93, "bare_electron_affinity_eV": 2.86}, "fit": "5 cells of YN(100) on 2 of BaGeF₆(11-20), with [001] along [1-10-1], in 59.3 Å² and 180 atoms; the film is strained by +1.4% and −2.1% in the plane and +0.4% along its normal", "values": {"valence_offset_eV": 6.67, "conduction_offset_eV": -0.82, "work_of_separation_J_per_m2": 0.57, "shortest_distance_across_A": 2.45, "interface_dipole_eV": -0.1, "alignment": "straddling (type I), with the lower conduction edge in YN and the higher valence edge in YN"}, "standard_errors": {}, "definitions": {"valence_offset_eV": "The film's valence edge less the substrate's.", "conduction_offset_eV": "The film's conduction edge less the substrate's.", "work_of_separation_J_per_m2": "The energy to part the interface into two relaxed slabs, with the film still strained.", "shortest_distance_across_A": "The shortest distance between an atom of the substrate and one of the film.", "interface_dipole_eV": "How far joining raises the film's levels against the substrate's, from where a common vacuum level puts them."}, "search": ["the learned potential PET-MAD, with D3's dispersion, relaxed 32 placings, and has a work of separation of 1.05 J/m² for this one", "BaGeF₆ ends, before relaxing and in one cell of its face, in F₂, BaGeF₂ at 1.3 Å, F₂ at 2.5 Å", "YN ends, before relaxing and in one cell of its face, in YN, YN at 2.4 Å"], "other_endings": [], "bonding": "shortest distance across 2.45 Å (Y–F, the film's atom first); contacts within 1.17 times their covalent radii and 0.7 Å of both atoms' shortest: Y–F 6.8 per nm² at 2.45–2.57 Å, N–Ba 1.7 per nm² at 3.20 Å", "structure": {"cell_A": [[4.812, 0.0, 0.0], [2.089, 12.314, 0.0], [0.0, 0.0, 56.0]], "symbols": "F F Ba Ge F F F F F F Ba Ge F F F F F F Ba Ge F F F F F F Ba Ge F F F F F F Ba Ge F F F F F F Ba Ge F F F F F F Ba Ge F F F F F F Ba Ge F F F F F F Ba Ge F F F F F F Ba Ge F F F F Y N Y N Y N Y N Y N Y N Y N Y N Y N Y N Y N Y N Y N Y N Y N Y N Y N Y N Y N Y N Y N Y N Y N Y N Y N Y N Y N Y N Y N Y N Y N Y N Y N Y N Y N Y N Y N Y N Y N Y N Y N Y N Y N Y N Y N Y N Y N Y N Y N Y N", "substrate_atoms": 80, "positions_from_the_learned_potential_A": [[2.84, 3.78, 7.21], [0.61, 2.37, 7.21], [2.09, 12.31, 8.56], [1.73, 3.07, 8.4], [2.55, 1.45, 8.42], [0.9, 4.7, 8.43], [0.62, 2.46, 9.71], [2.84, 3.69, 9.7], [3.56, 0.59, 10.91], [4.71, 5.57, 10.91], [4.13, 3.08, 12.1], [4.5, 12.31, 12.17], [1.78, 4.51, 12.16], [1.68, 1.64, 12.16], [4.7, 5.57, 13.41], [3.56, 0.59, 13.41], [2.88, 3.67, 14.54], [0.57, 2.49, 14.54], [4.81, 0.0, 15.79], [1.73, 3.08, 15.79], [2.46, 1.43, 15.79], [0.99, 4.73, 15.79], [0.57, 2.49, 17.05], [2.88, 3.67, 17.05], [3.56, 0.59, 18.18], [4.7, 5.57, 18.18], [4.14, 3.07, 19.32], [4.49, 12.31, 19.41], [1.8, 4.52, 19.48], [1.66, 1.63, 19.46], [4.7, 5.55, 20.66], [3.53, 0.61, 20.72], [2.94, 3.59, 22.03], [0.69, 2.38, 21.93], [4.81, 0.0, 22.97], [1.69, 3.12, 23.22], [2.48, 1.51, 23.51], [0.88, 4.71, 23.02], [5.22, 2.57, 24.39], [2.66, 3.99, 24.49], [6.29, 9.94, 7.21], [4.06, 8.53, 7.21], [3.45, 6.15, 8.56], [5.18, 9.23, 8.4], [6.0, 7.61, 8.42], [4.35, 10.86, 8.43], [4.07, 8.62, 9.71], [6.29, 9.85, 9.7], [2.2, 6.74, 10.91], [3.35, 11.73, 10.91], [2.77, 9.23, 12.1], [1.05, 6.16, 12.17], [5.23, 10.67, 12.16], [5.13, 7.8, 12.16], [3.34, 11.73, 13.41], [2.2, 6.74, 13.41], [6.34, 9.82, 14.54], [4.02, 8.65, 14.54], [3.45, 6.16, 15.79], [5.18, 9.24, 15.79], [5.91, 7.59, 15.79], [4.44, 10.88, 15.79], [4.02, 8.65, 17.05], [6.34, 9.82, 17.05], [2.2, 6.74, 18.18], [3.34, 11.73, 18.18], [2.77, 9.24, 19.32], [5.86, 6.16, 19.4], [5.24, 10.68, 19.46], [5.11, 7.79, 19.48], [3.37, 11.71, 20.72], [2.2, 6.77, 20.66], [6.2, 9.95, 21.93], [3.94, 8.73, 22.03], [3.45, 6.16, 22.85], [5.19, 9.2, 23.22], [6.0, 7.6, 23.02], [4.4, 10.81, 23.52], [4.22, 8.32, 24.49], [1.67, 9.75, 24.4], [2.33, 2.46, 48.79], [4.74, 2.46, 48.75], [4.74, 2.47, 46.4], [2.33, 2.47, 46.42], [2.33, 2.47, 43.95], [2.27, 4.93, 43.95], [4.74, 2.47, 41.5], [2.33, 2.47, 41.5], [2.33, 2.47, 39.04], [2.4, 0.0, 39.04], [4.74, 2.47, 36.59], [2.33, 2.47, 36.59], [2.33, 2.47, 34.14], [2.27, 4.93, 34.14], [4.74, 2.47, 31.69], [2.33, 2.47, 31.69], [2.33, 2.47, 29.23], [2.4, 0.01, 29.23], [4.74, 2.46, 26.76], [2.35, 2.42, 26.96], [4.67, 4.93, 48.79], [2.27, 4.93, 48.75], [2.27, 4.93, 46.4], [4.67, 4.93, 46.42], [4.68, 4.93, 43.95], [4.61, 7.39, 43.95], [2.27, 4.93, 41.5], [4.68, 4.93, 41.5], [4.68, 4.93, 39.04], [4.74, 2.47, 39.04], [2.27, 4.93, 36.59], [4.68, 4.93, 36.59], [4.68, 4.93, 34.14], [4.61, 7.39, 34.14], [2.27, 4.93, 31.69], [4.68, 4.93, 31.69], [4.67, 4.92, 29.21], [4.74, 2.46, 29.24], [2.27, 4.91, 26.8], [4.68, 4.97, 26.87], [4.55, 9.85, 48.79], [2.14, 9.85, 48.75], [2.14, 9.85, 46.4], [4.55, 9.85, 46.42], [4.55, 9.85, 43.95], [2.4, 0.0, 43.95], [2.14, 9.85, 41.5], [4.55, 9.85, 41.5], [4.55, 9.85, 39.04], [4.61, 7.39, 39.04], [2.14, 9.85, 36.59], [4.55, 9.85, 36.59], [4.55, 9.85, 34.14], [2.4, 0.0, 34.14], [2.14, 9.85, 31.69], [4.55, 9.85, 31.69], [4.55, 9.85, 29.23], [4.61, 7.39, 29.23], [2.14, 9.85, 26.77], [4.53, 9.9, 26.96], [2.21, 7.39, 48.79], [4.61, 7.39, 48.75], [4.61, 7.39, 46.4], [2.2, 7.39, 46.42], [2.21, 7.39, 43.95], [2.14, 9.85, 43.95], [4.61, 7.39, 41.5], [2.21, 7.39, 41.5], [2.21, 7.39, 39.04], [2.27, 4.93, 39.04], [4.61, 7.39, 36.59], [2.21, 7.39, 36.59], [2.21, 7.39, 34.14], [2.14, 9.85, 34.14], [4.61, 7.39, 31.69], [2.21, 7.39, 31.69], [2.21, 7.39, 29.21], [2.27, 4.94, 29.23], [4.61, 7.4, 26.8], [2.2, 7.36, 26.87], [6.89, 12.31, 48.79], [2.39, 0.0, 48.75], [2.4, 0.0, 46.4], [4.8, 0.0, 46.42], [4.8, 0.0, 43.95], [4.74, 2.47, 43.95], [2.4, 0.0, 41.5], [4.8, 0.0, 41.5], [4.8, 0.0, 39.04], [2.14, 9.85, 39.04], [2.4, 0.0, 36.59], [4.8, 0.0, 36.59], [4.8, 0.0, 34.14], [4.74, 2.47, 34.14], [2.4, 0.0, 31.69], [4.8, 0.0, 31.69], [6.89, 12.31, 29.21], [2.14, 9.86, 29.24], [4.49, 12.31, 26.85], [4.8, 0.0, 26.81]], "relaxed_positions_A": [[2.84, 3.78, 7.21], [0.61, 2.37, 7.21], [2.09, 12.31, 8.56], [1.73, 3.07, 8.4], [2.55, 1.45, 8.42], [0.9, 4.7, 8.43], [0.62, 2.46, 9.71], [2.84, 3.69, 9.7], [3.56, 0.59, 10.91], [4.71, 5.57, 10.91], [4.13, 3.08, 12.1], [4.5, 12.31, 12.17], [1.78, 4.51, 12.16], [1.68, 1.64, 12.16], [4.7, 5.57, 13.41], [3.56, 0.59, 13.41], [2.88, 3.67, 14.54], [0.57, 2.49, 14.54], [4.81, 0.0, 15.79], [1.73, 3.08, 15.79], [2.46, 1.43, 15.79], [0.99, 4.73, 15.79], [0.57, 2.49, 17.05], [2.88, 3.67, 17.05], [3.56, 0.59, 18.18], [4.7, 5.57, 18.18], [4.14, 3.05, 19.45], [4.5, 12.31, 19.44], [1.78, 4.51, 19.45], [1.68, 1.64, 19.41], [4.68, 5.58, 20.64], [3.54, 0.59, 20.7], [2.95, 3.57, 21.9], [0.7, 2.35, 21.81], [4.81, 0.0, 23.27], [1.69, 3.1, 23.1], [2.47, 1.49, 23.39], [0.91, 4.71, 22.86], [5.2, 2.59, 24.24], [2.68, 3.97, 24.34], [6.29, 9.94, 7.21], [4.06, 8.53, 7.21], [3.45, 6.15, 8.56], [5.18, 9.23, 8.4], [6.0, 7.61, 8.42], [4.35, 10.86, 8.43], [4.07, 8.62, 9.71], [6.29, 9.85, 9.7], [2.2, 6.74, 10.91], [3.35, 11.73, 10.91], [2.77, 9.23, 12.1], [1.05, 6.16, 12.17], [5.23, 10.67, 12.16], [5.13, 7.8, 12.16], [3.34, 11.73, 13.41], [2.2, 6.74, 13.41], [6.34, 9.82, 14.54], [4.02, 8.65, 14.54], [3.45, 6.16, 15.79], [5.18, 9.24, 15.79], [5.91, 7.59, 15.79], [4.44, 10.88, 15.79], [4.02, 8.65, 17.05], [6.34, 9.82, 17.05], [2.2, 6.74, 18.18], [3.34, 11.73, 18.18], [2.76, 9.26, 19.45], [5.86, 6.16, 19.41], [5.23, 10.67, 19.41], [5.13, 7.81, 19.45], [3.36, 11.72, 20.7], [2.22, 6.74, 20.65], [6.2, 9.96, 21.81], [3.95, 8.74, 21.9], [3.45, 6.16, 22.95], [5.21, 9.21, 23.1], [5.99, 7.6, 22.87], [4.42, 10.82, 23.39], [4.22, 8.35, 24.34], [1.7, 9.72, 24.24], [2.34, 2.46, 48.64], [4.74, 2.46, 48.6], [4.74, 2.46, 46.25], [2.33, 2.46, 46.27], [2.34, 2.47, 43.8], [2.27, 4.93, 43.8], [4.74, 2.47, 41.34], [2.34, 2.47, 41.34], [2.34, 2.47, 38.89], [2.4, 0.0, 38.89], [4.74, 2.47, 36.44], [2.34, 2.47, 36.44], [2.34, 2.47, 33.99], [2.27, 4.93, 33.99], [4.74, 2.47, 31.53], [2.34, 2.47, 31.53], [2.33, 2.47, 29.08], [2.4, 0.0, 29.06], [4.74, 2.48, 26.65], [2.34, 2.42, 26.8], [4.68, 4.92, 48.64], [2.27, 4.93, 48.6], [2.27, 4.93, 46.25], [4.68, 4.93, 46.27], [4.68, 4.93, 43.8], [4.62, 7.39, 43.8], [2.27, 4.93, 41.34], [4.68, 4.93, 41.34], [4.68, 4.93, 38.89], [4.74, 2.47, 38.89], [2.27, 4.93, 36.44], [4.68, 4.93, 36.44], [4.68, 4.93, 33.99], [4.62, 7.39, 33.99], [2.27, 4.93, 31.53], [4.68, 4.93, 31.53], [4.68, 4.93, 29.08], [4.74, 2.44, 29.08], [2.27, 4.92, 26.69], [4.67, 4.96, 26.71], [4.55, 9.85, 48.64], [2.14, 9.85, 48.6], [2.15, 9.85, 46.25], [4.55, 9.85, 46.27], [4.55, 9.85, 43.8], [2.4, 0.0, 43.8], [2.15, 9.85, 41.34], [4.55, 9.85, 41.34], [4.55, 9.85, 38.89], [4.62, 7.39, 38.89], [2.15, 9.85, 36.44], [4.55, 9.85, 36.44], [4.55, 9.85, 33.99], [2.4, 0.0, 33.99], [2.15, 9.85, 31.53], [4.55, 9.85, 31.53], [4.55, 9.85, 29.08], [4.62, 7.39, 29.07], [2.15, 9.84, 26.65], [4.55, 9.9, 26.8], [2.21, 7.39, 48.64], [4.61, 7.39, 48.6], [4.62, 7.39, 46.25], [2.21, 7.39, 46.27], [2.21, 7.39, 43.8], [2.15, 9.85, 43.8], [4.62, 7.39, 41.34], [2.21, 7.39, 41.34], [2.21, 7.39, 38.89], [2.27, 4.93, 38.89], [4.62, 7.39, 36.44], [2.21, 7.39, 36.44], [2.21, 7.39, 33.99], [2.15, 9.85, 33.99], [4.62, 7.39, 31.53], [2.21, 7.39, 31.53], [2.21, 7.39, 29.08], [2.27, 4.93, 29.07], [4.62, 7.4, 26.69], [2.21, 7.35, 26.71], [6.89, 12.31, 48.64], [2.4, -0.0, 48.6], [2.4, 0.0, 46.25], [4.8, 0.0, 46.27], [4.81, 0.0, 43.8], [4.74, 2.47, 43.8], [2.4, 0.0, 41.34], [4.81, 0.0, 41.34], [4.81, 0.0, 38.89], [2.15, 9.85, 38.89], [2.4, 0.0, 36.44], [4.81, 0.0, 36.44], [4.81, 0.0, 33.99], [4.74, 2.47, 33.99], [2.4, 0.0, 31.53], [4.81, 0.0, 31.53], [6.89, 12.32, 29.11], [2.14, 9.87, 29.08], [4.49, 12.32, 26.71], [4.81, 0.0, 26.47]], "largest_force_eV_per_A": 0.023}, "run_times": ["structure search with the learned potential PET-MAD and D3 (180 atoms): 553 s on 16 vCPUs (AMD EPYC).", "r²SCAN+rVV10 potentials and edges of a bulk crystal in our DFT code, 2 runs (2 to 8 atoms): 4 to 5 s each on 16 vCPUs (AMD EPYC).", "HSE06 band edges of a bulk crystal in our DFT code, 2 runs (2 to 8 atoms): 5 to 10 s each on 16 vCPUs (AMD EPYC, Intel Xeon).", "r²SCAN+rVV10 relaxation of a slab in our DFT code, 3 runs (80 to 180 atoms): 42 to 3,383 s each on 16 vCPUs (Intel Xeon).", "r²SCAN+rVV10 single point of a slab in our DFT code, 3 runs (80 to 180 atoms): 54 to 610 s each on 16 vCPUs (Intel Xeon)."]}